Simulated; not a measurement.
{"formula": "Pt2TiAl", "space_group": "Pmmn", "property": "orbital make-up of the electronic states", "method": {"name": "r²SCAN, with Löwdin's projections of the states", "program": "our DFT code", "known_error": "In our tests on 61 crystals, our DFT code and VASP agreed within 0.05 eV on a centre and 1 point on a share nine times in ten, but another choice of orbitals often changes a share by 10 to 60% of itself, and typically moves a centre by 0.1 eV, or by 0.3 for an early metal's d and 0.7 for a metal's p."}, "notes": ["Our DFT code projects the states on free atoms' orbitals, made orthogonal by Löwdin's method, and our own script averages over energy, so counts and shares are approximate.", "A shell's centre is the mean energy of the middle 80% of its filled states, over all its element's atoms, and its marks are the means around their 10% and 90% points. Its count includes its share of the bonds, so a formally empty shell has one too.", "Energies are from the Fermi level, and states are counted down to −12 eV, or −17 for Ti 3d and Al 3p. A shell may have gaps between its marks, so its centre is a mean and needn't be a level. Weight in a distant band can pull a mark far out, and the centre too.", "Densities of states are of both spins, and are converged to about 5%, except beside narrow peaks and in dips. Those at the Fermi level are averaged over about 0.1 eV, so beside a steep edge they take in its tail.", "The rest of the states lies in shells that aren't named, such as most elements' outer s, or in no orbital, as between the atoms. Most metals' empty p shells aren't projected on, so their neighbours' counts and shares take in part of that weight.", "These states are calculated without spin–orbit coupling, which would split Pt 5d."], "caution": "The crystal's structure or ground state is in some doubt; see the notes after the results.", "structure": {"origin_choice": 2, "cell": {"a": 4.578, "b": 5.56, "c": 4.706}, "sites": [["Pt", "4e", 0.25, 0.5006, 0.1971], ["Ti", "2a", 0.25, 0.25, 0.6931], ["Al", "2b", 0.25, 0.75, 0.711]], "relaxed_in": "r²SCAN", "starting_structure": "a guess, made by putting other elements into another crystal's structure, and relaxing or resizing it with learned potentials"}, "values": {"filled_shells": {"Pt 5d": {"electrons_per_atom": 8.9, "centre_eV": -4.3, "lower_mark_eV": -6.2, "upper_mark_eV": -2.3}, "Ti 3d": {"electrons_per_atom": 2.8, "centre_eV": -2.76, "lower_mark_eV": -6.1, "upper_mark_eV": -0.3}, "Al 3p": {"electrons_per_atom": 2.5, "centre_eV": -4.23, "lower_mark_eV": -7.4, "upper_mark_eV": -0.8}}, "states_at_the_fermi_level_per_eV_per_atom": 0.58, "mean_states_per_eV_per_atom_in_ranges_from_the_fermi_level": {"−1.5 to 0 eV": 0.44, "−0.3 to 0 eV": 0.52, "0 to 0.3 eV": 0.6, "0 to 1.5 eV": 0.92}, "shares_at_the_fermi_level_percent": {"Ti 3d": 52, "Pt 5d": 24, "Al 3p": 14, "the rest": 11}, "states_at_the_fermi_level_per_eV_per_atom_of_its_element": {"Pt 5d": 0.28, "Ti 3d": 1.21, "Al 3p": 0.32}}, "ground_state": {"method": "r²SCAN", "program": "our DFT code", "energy_above_hull_meV_per_atom": 4, "magnetic_order": "none"}, "notes_on_the_results": {"notes": ["Within 1.5 eV of the Fermi level the density of states, per eV and atom and averaged over about 0.1 eV, is highest (1.40) at +1.25 eV. Within 1.5 eV of the Fermi level it is lowest (0.35) at −0.55 eV.", "The remaining notes are on the crystal's structure and ground state.", "Learned potentials relaxed some other structures of this formula and put them higher, and DFT didn't calculate them, so one may still be lower."]}, "run_times": {"this_property": ["Our DFT code, r²SCAN single point with density of states (8 atoms, 448 k-points, 2,352-point k-mesh for the density of states): 23 s on 16 vCPUs (AMD EPYC)."]}}